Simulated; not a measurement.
{"formula": "Y3O2F5", "space_group": "Pnma", "property": "lattice thermal conductivity", "of": {"temperature_K": 300}, "method": {"name": "the phonons' Boltzmann equation with three-phonon, four-phonon and isotope scattering, and wave-like tunnelling between branches, on forces from r²SCAN", "program": "The DFT code, phono3py 4.13 and FourPhonon 1.3, with our own scripts for the force constants", "known_error": "In our test of r²SCAN near 300 K on 44 crystals that are bonded in three dimensions, it lay typically 13% above single crystals' measured values and 50% above polycrystals', and one in ten was off by a factor of 2."}, "notes": ["The crystal is taken as perfectly ordered, and any mixing of its elements on one kind of site, as in a solid solution, would usually lower the conductivity, and greatly if their masses differ widely.", "The conductivity is a mean over directions, for the perfect lattice as it is at 0 K, whether or not that survives to this temperature.", "The force constants were fitted to the forces in 36 randomly displaced supercells, with Born charges found by perturbation theory with r²SCAN.", "The strongest bonds set the cubic forces' share, which says little of a loosely held atom.", "The carriers' medians are weighted by the heat that each mode carries, and that of the free path needn't be the product of the other two. These medians follow whichever modes still carry the heat, so more scattering can raise them.", "Branches are counted from the lowest at each wavevector.", "The phonons' mesh has 105 wavevectors, and a listed mode's share of the heat is that of all its equivalent wavevectors together. The modes nearest Γ also stand for the longer waves that the mesh misses, so their shares, and those of the lowest frequencies, depend on the mesh.", "Tunnelling between branches is in the conductivity, and is left out of the shares of the heat and of the medians.", "An element's sites are numbered in the order in which the structure lists them.", "Wavevectors q are in the reciprocal axes of the conventional cell.", "The remaining notes are on the crystal's structure and ground state.", "The gap of a halide in r²SCAN is typically 25 to 35% too narrow, by our tests."], "values": {"conductivity_W_per_m_K": 2.9, "conductivity_by_axis_W_per_m_K": {"a": 3.8, "b": 2.0, "c": 3.0}, "isotopically_pure_conductivity_W_per_m_K": 2.9, "conductivity_in_100_nm_grains_W_per_m_K": 2.4, "conductivity_by_axis_within_one_100_nm_grain_W_per_m_K": {"a": 3.2, "b": 1.7, "c": 2.4}, "frequency_below_which_heat_is_carried_in_100_nm_grains_cm-1": {"50%": 83, "90%": 201}, "percent_of_heat_by_the_lowest_three_branches_in_100_nm_grains": 37, "lattice_thermal_diffusivity_mm2_per_s": 1.1, "isochoric_heat_capacity_MJ_per_m3_K": 2.68, "heat_carriers": {"median_free_path_nm": 14, "median_speed_km_per_s": 2.8, "median_lifetime_ps": 4.9, "percent_of_heat_capacity_that_carries_half_the_heat": 0.86}, "frequency_below_which_heat_is_carried_cm-1": {"50%": 68, "90%": 183}, "percent_of_heat_by_frequency_cm-1": {"0 to 50": 40, "50 to 100": 32, "100 to 150": 12, "150 to 200": 8, "200 to 250": 3, "250 to 300": 2, "over 300": 3}, "percent_of_heat_by_branch": {"1": 13, "2": 24, "3": 9, "4": 6, "5": 10, "6": 3, "7 to 120": 35}, "modes_that_carry_the_most_heat": [{"branch": 2, "at": "q = (1/5, 0, 1/7)", "equivalent_wavevectors": 4, "frequency_cm-1": 47, "speed_km_per_s": 3.1, "lifetime_ps": 22, "percent_of_heat": 5.1}, {"branch": 3, "at": "q = (0, 0, 1/7)", "equivalent_wavevectors": 2, "frequency_cm-1": 50, "speed_km_per_s": 5.0, "lifetime_ps": 15, "percent_of_heat": 4.4}, {"branch": 5, "at": "q = (1/5, 0, 0)", "equivalent_wavevectors": 2, "frequency_cm-1": 72, "speed_km_per_s": 5.4, "lifetime_ps": 8.5, "percent_of_heat": 4.2}, {"branch": 2, "at": "q = (0, 1/3, 1/7)", "equivalent_wavevectors": 4, "frequency_cm-1": 39, "speed_km_per_s": 3.5, "lifetime_ps": 15, "percent_of_heat": 3.4}, {"branch": 2, "at": "q = (1/5, 0, 0)", "equivalent_wavevectors": 2, "frequency_cm-1": 45, "speed_km_per_s": 3.7, "lifetime_ps": 15, "percent_of_heat": 3.4}, {"branch": 2, "at": "q = (0, 0, 1/7)", "equivalent_wavevectors": 2, "frequency_cm-1": 34, "speed_km_per_s": 3.7, "lifetime_ps": 21, "percent_of_heat": 3.4}, {"branch": 1, "at": "q = (0, 1/3, 1/7)", "equivalent_wavevectors": 4, "frequency_cm-1": 35, "speed_km_per_s": 3.2, "lifetime_ps": 17, "percent_of_heat": 3.3}, {"branch": 2, "at": "q = (0, 1/3, 0)", "equivalent_wavevectors": 2, "frequency_cm-1": 20, "speed_km_per_s": 3.0, "lifetime_ps": 44, "percent_of_heat": 3.1}], "heat_capacity_weighted_anharmonic_linewidth_percent_of_frequency": 3.0, "cubic_forces_at_classical_thermal_displacements_percent_of_harmonic": 14, "four_phonon_percent_of_heat_carrying_phonons_scattering": 14, "tunnelling_percent_of_conductivity": 20}, "structure": {"cell": {"a": 5.633, "b": 17.103, "c": 5.382}, "sites": [["Y", "4c", 0.2382, 0.25, 0.041], ["Y", "8d", 0.1759, 0.0973, 0.4626], ["O", "8d", 0.0365, 0.6682, 0.7962], ["F", "4c", 0.1156, 0.25, 0.6363], ["F", "8d", 0.112, 0.5132, 0.7168], ["F", "8d", 0.1638, 0.6264, 0.3278]], "relaxed_in": "r²SCAN", "starting_structure": "a guess, made by putting other elements into another crystal's structure, and relaxing or resizing it with learned potentials"}, "ground_state": {"method": "r²SCAN", "program": "dft", "energy_above_hull_meV_per_atom": 0, "magnetic_order": "none"}, "notes_on_the_results": {"notes": ["The conductivity would be 16% higher without four-phonon scattering, and unchanged in the relaxation-time approximation.", "Our own correction for the longest sound waves, which phono3py's mesh samples poorly, gives 15% of the conductivity.", "The grains' walls are taken to scatter every phonon. The conductivity in grains includes 0.59 W/(m K) of tunnelling, which was calculated again with the walls' scattering added to the modes' widths. The values by axis within one grain include tunnelling.", "Tunnelling isn't calculated again for the mean values without four-phonon scattering and with one isotope of each element, but is held at 0.59 W/(m K).", "By the fitted force constants, the lowest optical mode at Γ is 48 cm⁻¹, with 63% of its kinetic energy on Y (62% on Y2) and 35% on F (19% on F2); and the lowest mode of the waves that double the cell, at q = (0, 1/2, 0), is 26 cm⁻¹, moving the atoms mostly along c, with 67% of its kinetic energy on Y (48% on Y2 and 19% on Y1) and 27% on F (11% on F2). Under 40 cm⁻¹ the fit can be off by tens of cm⁻¹, and can hide a weak instability. A mode can be low because its atoms are heavy, so these shares needn't show which atom is held most loosely.", "A separate calculation of its harmonic spectrum, by frozen waves, found no imaginary mode at its own wavevectors."]}, "run_times": {"this_property": ["Drawing of randomly displaced supercells: 3 s on 4 vCPUs (AMD EPYC).", "r²SCAN single point, 40 runs: from 11 s (120 atoms, 2 k-points) to 48 s (200 atoms, 3 k-points) on 16 vCPUs, summing to 16 min.", "r²SCAN DFPT permittivity and Born charges with their ground state (40 atoms, 18 k-points, further k-points of its own for the field's response): 24 s on 16 vCPUs (AMD EPYC).", "phono3py and FourPhonon, phonon Boltzmann transport with three-phonon scattering and randomly sampled four-phonon processes, after a fit of force constants to given forces (40 atoms, 105 three-phonon q-points): 10 min on 16 vCPUs (AMD EPYC).", "Together these used 7.0 vCPU-hours."]}}